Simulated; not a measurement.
{"subject": "Diffusion of H along the coincidence interface of Rh(111) with TiN(001)", "series": ["Solutes and the host's own atoms diffusing along the coincidence interface of Rh(111) with TiN(001), in which the moving element changes", "Diffusion of H along interfaces of Rh (fcc), in which the liner or cap changes"], "method": "Plane-wave PAW r²SCAN, at a cutoff of 510 eV, with no spin–orbit coupling, zero-point energy, tunnelling or entropy. The periodic cell has 184 sites and one defect, 9.7 Å from its images. Its size is fixed, as are the atoms at its second interface, 13.3 Å away through the Rh and 8.7 Å on the other side. The perfect crystal's cell has 108 sites, and meshes that are about as dense. A learned potential proposed the defect's forms and the hops between them, some of several atoms at once, from 4.5 Å into the Rh, where heights are negative, to 1.0 Å beyond the interface. The guest wasn't tried on the sites of the TiN or inside that, where it may lie lower. An optimiser of ours then relaxed on r²SCAN's forces the forms that might be lowest, and the forms and saddles of the lowest routes, aiming at 0.03 eV/Å, on 4 k-points and with a Gaussian smearing of 0.25 eV. Those runs had no spin. Hops in which atoms pass from site to site in a ring round the cell were left out. Each relaxed hop was traced from end to end, in steps that move no atom by more than about 0.7 Å, so a short one may have no points but its ends and its top. No frequencies were calculated. Each energy is a single point on 25 k-points, with a search for lower electronic states, extrapolated from a smearing of 0.15 eV. There the program solves a few k-points and interpolates to the rest, and the search's trials take a coarser mesh. The other methods are such single points on r²SCAN's deciding structures, on 25 k-points, scaled to their own volume of Rh: PBEsol (480 eV, lengths × 0.9943) and RPBE (480 eV, lengths × 1.0142). Lengths, charges and moments are r²SCAN's. A route is a chain of hops that carries H on without end, at least partly along the named direction, and its migration barrier is its highest point over that defect's lowest form. Each activation energy counts from the lowest state in its own cell, so where the interface binds the mover it can have a higher one than the crystal and still carry more. An activation energy adds the cost of forming that defect from the lowest state of H in the same cell, with the host's atoms taken from or given to the perfect crystal. H was made to travel only as an interstitial.", "known_errors": "In random cases without a gap, a second search, twice as hard and on another potential, changed the easiest direction's value by 0.03 eV on average (2% of the mean value), and by over 0.1 eV in 4 of 32, and the other direction's by 0.02 eV on average (1% of the mean value), and by over 0.1 eV in 3 of 32. In tests, mostly of metals' grain boundaries, a new search in a cell of about twice the area changed the easiest direction's value by 0.15 eV on average (8% of the mean value), and by over 0.1 eV in 7 of 12, and the other direction's by 0.13 eV on average (6% of the mean value), and by over 0.1 eV in 3 of 11. One ordered boundary or interface at 0 K isn't a real one, which is more disordered and has many routes.", "lab_check": "This sort missed its lab check, of activation energies along wires' interfaces. Differences between liners or caps were off by 0.39 eV, or 128% of their measured size. Real liners and caps are often amorphous, and ours are crystals.", "clean_interface": {"method": "r²SCAN", "surface_cells_of_wire_and_partner": [16, 11], "angle_between_their_shortest_lattice_vectors_deg": 4.3, "wire_strain_percent": 0, "partner_principal_strains_percent": [2.4, -0.8], "wire_thickness_A": 13.3, "partner_thickness_A": 8.7, "wire_atoms_in_a_full_layer": 16, "wire_atoms_added_at_the_interface": 0, "wires_outer_layers": [{"atoms": 16, "spacing_from_the_partners_first_layer_A": 2.33}], "pairs_across_the_interface": {"Rh-N": {"shortest_A": 2.12, "within_2.56_A": {"pairs_per_nm2": 5.0, "mean_A": 2.19}}, "Rh-Ti": {"shortest_A": 2.45, "within_3.62_A": {"pairs_per_nm2": 45.0, "mean_A": 2.95}}}, "work_of_separation_J_m2": 2.17, "work_of_parting_one_layer_within_the_wire_J_m2": 3.82, "found_by": "learned potentials' searches over translations and the number of the wire's atoms, with the lowest forms relaxed in r²SCAN. The orientation and termination were chosen, and the interface was kept sharp."}, "in_the_perfect_crystal": [{"defect": "H on a site", "searched": {"PET-MAD": {"starts": 5, "forms": 1}, "r²SCAN": {"forms": 1}}, "forms": [{"form": "A", "H": {"neighbours_A": {"Rh": [1.81, 1.81, 1.81]}, "next_atom_beyond_those_A": 2.94, "Voronoi_volume_A3": 12.0, "from_the_nearest_Rh_site_A": 1.25, "Bader_charge_e": -0.11}, "over_the_lowest_form_eV": {"r²SCAN": 0.0}}], "lowest_form_over_the_lowest_state_of_H_here_eV": {"r²SCAN": 1.33, "PBEsol": 1.6, "RPBE": 1.29}}, {"defect": "H as an interstitial", "searched": {"PET-MAD": {"starts": 23, "forms": 2, "paths": 8}, "r²SCAN": {"forms": 2, "paths": 1}}, "forms": [{"form": "A", "H": {"neighbours_A": {"Rh": [1.94, 1.94, 1.94, 1.94, 1.94, 1.94]}, "next_atom_beyond_those_A": 3.3, "Voronoi_volume_A3": 7.3, "Bader_charge_e": -0.1}, "over_the_lowest_form_eV": {"r²SCAN": 0.0}}, {"form": "B", "H": {"neighbours_A": {"Rh": [1.74, 1.74, 1.74, 1.74]}, "next_atom_beyond_those_A": 3.16, "Voronoi_volume_A3": 8.3, "Bader_charge_e": -0.18}, "over_the_lowest_form_eV": {"r²SCAN": 0.24}}], "lowest_form_over_the_lowest_state_of_H_here_eV": {"r²SCAN": 0.0, "PBEsol": 0.0, "RPBE": 0.0}, "main_hops": [{"hop": 1, "between_forms": ["A", "B"], "atoms_that_move_A": [["H", 1.64]], "H_at_the_top": {"neighbours_A": {"Rh": [1.67, 1.67, 1.68]}, "next_atom_beyond_those_A": 2.21, "Voronoi_volume_A3": 8.2, "Bader_charge_e": -0.14}, "top_over_its_two_ends_eV": {"r²SCAN": [0.38, 0.14]}, "top_over_the_lowest_form_eV": {"r²SCAN": 0.38}}], "lowest_route_in_any_direction": {"hops_in_a_repeat": 2, "repeat_A": 2.69, "highest_hop": 1, "migration_barrier_eV": {"r²SCAN": 0.38, "PBEsol": 0.49, "RPBE": 0.37}}}], "at_the_interface": [{"defect": "H on a site", "searched": {"PET-MAD": {"starts": 48, "forms": 35}, "r²SCAN": {"forms": 5}}, "forms": [{"form": "A", "H": {"height_A": -1.43, "neighbours_A": {"Rh": [1.82, 1.83, 1.83]}, "next_atom_beyond_those_A": 2.64, "Voronoi_volume_A3": 12.2, "from_the_nearest_Rh_site_A": 1.37, "Bader_charge_e": -0.15}, "over_the_lowest_form_eV": {"r²SCAN": 0.0}}, {"form": "B", "H": {"height_A": -1.62, "neighbours_A": {"Rh": [1.8, 1.83, 1.85]}, "next_atom_beyond_those_A": 2.94, "Voronoi_volume_A3": 12.2, "from_the_nearest_Rh_site_A": 1.09, "Bader_charge_e": -0.16}, "over_the_lowest_form_eV": {"r²SCAN": 0.01}}, {"form": "C", "H": {"height_A": -1.64, "neighbours_A": {"Rh": [1.82, 1.82, 1.83]}, "next_atom_beyond_those_A": 2.87, "Voronoi_volume_A3": 12.2, "from_the_nearest_Rh_site_A": 1.14, "Bader_charge_e": -0.16}, "over_the_lowest_form_eV": {"r²SCAN": 0.05}}], "lowest_form_over_the_lowest_state_of_H_here_eV": {"r²SCAN": 0.83, "PBEsol": 0.79, "RPBE": 0.75}}, {"defect": "H as an interstitial", "searched": {"PET-MAD": {"starts": 224, "forms": 97, "paths": 524}, "r²SCAN": {"forms": 11, "paths": 8, "further_tops_looked_at": 6}}, "forms": [{"form": "A", "H": {"height_A": -2.05, "neighbours_A": {"Rh": [1.89, 1.89, 2.0, 2.0, 2.06, 2.16]}, "next_atom_beyond_those_A": 3.17, "Voronoi_volume_A3": 8.0, "Bader_charge_e": -0.12}, "over_the_lowest_form_eV": {"r²SCAN": 0.0}}, {"form": "B", "H": {"height_A": -2.07, "neighbours_A": {"Rh": [1.87, 1.88, 1.98, 2.0, 2.01, 2.22]}, "next_atom_beyond_those_A": 3.15, "Voronoi_volume_A3": 7.9, "Bader_charge_e": -0.12}, "over_the_lowest_form_eV": {"r²SCAN": 0.03}}, {"form": "C", "H": {"height_A": -2.07, "neighbours_A": {"Rh": [1.86, 1.91, 1.95, 1.96, 2.12, 2.15]}, "next_atom_beyond_those_A": 3.16, "Voronoi_volume_A3": 7.9, "Bader_charge_e": -0.11}, "over_the_lowest_form_eV": {"r²SCAN": 0.05}}, {"form": "D", "H": {"height_A": -2.13, "neighbours_A": {"Rh": [1.85, 1.87, 1.9, 2.01, 2.07, 2.2]}, "next_atom_beyond_those_A": 3.14, "Voronoi_volume_A3": 7.8, "Bader_charge_e": -0.12}, "over_the_lowest_form_eV": {"r²SCAN": 0.05}}, {"form": "E", "H": {"height_A": -2.11, "neighbours_A": {"Rh": [1.86, 1.86, 1.94, 2.01, 2.03, 2.2]}, "next_atom_beyond_those_A": 3.17, "Voronoi_volume_A3": 7.8, "Bader_charge_e": -0.11}, "over_the_lowest_form_eV": {"r²SCAN": 0.07}}, {"form": "F", "H": {"height_A": -2.53, "neighbours_A": {"Rh": [1.75, 1.8, 1.8, 1.81]}, "next_atom_beyond_those_A": 3.01, "Voronoi_volume_A3": 8.9, "Bader_charge_e": -0.21}, "over_the_lowest_form_eV": {"r²SCAN": 0.08}}, {"form": "G", "H": {"height_A": -2.52, "neighbours_A": {"Rh": [1.74, 1.8, 1.81, 1.82]}, "next_atom_beyond_those_A": 2.97, "Voronoi_volume_A3": 8.9, "Bader_charge_e": -0.21}, "over_the_lowest_form_eV": {"r²SCAN": 0.09}}, {"form": "H", "H": {"height_A": -1.6, "neighbours_A": {"Rh": [1.77, 1.78, 1.81, 1.84]}, "next_atom_beyond_those_A": 2.86, "Voronoi_volume_A3": 8.9, "Bader_charge_e": -0.17}, "over_the_lowest_form_eV": {"r²SCAN": 0.09}}, {"form": "I", "H": {"height_A": -2.53, "neighbours_A": {"Rh": [1.74, 1.79, 1.8, 1.82]}, "next_atom_beyond_those_A": 2.96, "Voronoi_volume_A3": 8.8, "Bader_charge_e": -0.21}, "over_the_lowest_form_eV": {"r²SCAN": 0.1}}], "lowest_form_over_the_lowest_state_of_H_here_eV": {"r²SCAN": 0.0, "PBEsol": 0.0, "RPBE": 0.0}, "main_hops": [{"hop": 1, "between_forms": ["A", "F"], "atoms_that_move_A": [["H", 1.75]], "H_at_the_top": {"height_A": -2.38, "neighbours_A": {"Rh": [1.72, 1.73, 1.74]}, "next_atom_beyond_those_A": 2.34, "Voronoi_volume_A3": 8.7, "Bader_charge_e": -0.15}, "top_over_its_two_ends_eV": {"r²SCAN": [0.19, 0.12]}, "top_over_the_lowest_form_eV": {"r²SCAN": 0.19}}, {"hop": 2, "between_forms": ["G", "C"], "atoms_that_move_A": [["H", 1.57]], "H_at_the_top": {"height_A": -2.37, "neighbours_A": {"Rh": [1.71, 1.74, 1.75]}, "next_atom_beyond_those_A": 2.34, "Voronoi_volume_A3": 8.6, "Bader_charge_e": -0.15}, "top_over_its_two_ends_eV": {"r²SCAN": [0.11, 0.15]}, "top_over_the_lowest_form_eV": {"r²SCAN": 0.2}}, {"hop": 3, "between_forms": ["H", "E"], "atoms_that_move_A": [["H", 1.54]], "H_at_the_top": {"height_A": -1.8, "neighbours_A": {"Rh": [1.7, 1.71, 1.75]}, "next_atom_beyond_those_A": 2.39, "Voronoi_volume_A3": 8.8, "Bader_charge_e": -0.13}, "top_over_its_two_ends_eV": {"r²SCAN": [0.13, 0.15]}, "top_over_the_lowest_form_eV": {"r²SCAN": 0.22}}, {"hop": 4, "between_forms": ["E", "I"], "atoms_that_move_A": [["H", 1.69]], "H_at_the_top": {"height_A": -2.4, "neighbours_A": {"Rh": [1.72, 1.72, 1.73]}, "next_atom_beyond_those_A": 2.37, "Voronoi_volume_A3": 8.5, "Bader_charge_e": -0.15}, "top_over_its_two_ends_eV": {"r²SCAN": [0.19, 0.16]}, "top_over_the_lowest_form_eV": {"r²SCAN": 0.26}}], "lowest_route_along_[-101]": {"hops_in_a_repeat": 8, "repeat_A": {"[-101]": 2.69, "[1-21]": 9.31}, "highest_hop": 4, "migration_barrier_eV": {"r²SCAN": 0.26, "PBEsol": 0.36, "RPBE": 0.25}}, "lowest_route_along_[1-21]": {"hops_in_a_repeat": 8, "repeat_A": {"[-101]": 2.69, "[1-21]": 9.31}, "highest_hop": 4, "migration_barrier_eV": {"r²SCAN": 0.26, "PBEsol": 0.36, "RPBE": 0.25}}}], "result": {"in the perfect crystal": {"carried_in_r²SCAN_by": "H as an interstitial", "activation_energy_eV": {"r²SCAN": 0.38, "PBEsol": 0.49, "RPBE": 0.37}}, "along [-101]": {"carried_in_r²SCAN_by": "H as an interstitial", "activation_energy_eV": {"r²SCAN": 0.26, "PBEsol": 0.36, "RPBE": 0.25}}, "along [1-21]": {"carried_in_r²SCAN_by": "H as an interstitial", "activation_energy_eV": {"r²SCAN": 0.26, "PBEsol": 0.36, "RPBE": 0.25}}, "segregation_energy_eV_negative_if_bound": {"r²SCAN": -0.24, "PBEsol": -0.27, "RPBE": -0.23}, "easiest_top_over_the_lowest_state_in_the_perfect_crystal_eV": {"r²SCAN": 0.02, "PBEsol": 0.08, "RPBE": 0.01}, "easiest_direction_less_the_perfect_crystal_eV": {"r²SCAN": -0.11, "PBEsol": -0.13, "RPBE": -0.12}, "agreement": "The methods agree on the sign. In r²SCAN, PBEsol and RPBE the activation energy is lower along the interface. They span 0.02 eV, or 15% of the largest.", "with_the_segregation_energy_counted": {"about": "That difference plus the segregation energy is the change in the activation energy of the flux of H, while it's dilute and in equilibrium with the perfect crystal. A strongly bound one soon fills its sites, and then gains less.", "easiest_direction_less_the_perfect_crystal_eV": {"r²SCAN": -0.35, "PBEsol": -0.4, "RPBE": -0.36}, "agreement": "The methods agree on the sign. In r²SCAN, PBEsol and RPBE that flux has a lower activation energy along the interface. They span 0.05 eV, or 13% of the largest."}, "log10_rates": {"about": "The common logarithm of (kT/h) exp(−E/kT), per second, with that activation energy as E. The prefactor is assumed, and entropies and correlation are left out, so it may be off by a few powers of ten.", "at_100_C": {"easiest direction": {"r²SCAN": 9.4, "PBEsol": 8.0, "RPBE": 9.5, "spread": 1.5}, "perfect crystal": {"r²SCAN": 7.8, "PBEsol": 6.3, "RPBE": 7.9, "spread": 1.6}}, "at_400_C": {"easiest direction": {"r²SCAN": 11.2, "PBEsol": 10.5, "RPBE": 11.3, "spread": 0.8}, "perfect crystal": {"r²SCAN": 10.3, "PBEsol": 9.5, "RPBE": 10.4, "spread": 0.9}}}}, "structures": {"of": "H as an interstitial, at the interface, relaxed in r²SCAN", "cell_A": [[-2.6874, 9.3093, 0.0], [-10.7495, 0.0, 0.0], [0.4083, 1.3822, 21.9983]], "interface_at_z_A": 11.0, "symbols": "Rh Rh Rh Rh Rh Rh Rh Rh Rh Rh Rh Rh Rh Rh Rh Rh Ti N Ti N Ti N Ti N Ti N Ti N Ti N Ti N Ti N Ti N Ti N Rh Rh Rh Rh Rh Rh Rh Rh Rh Rh Rh Rh Rh Rh Rh Rh Rh Rh Rh Rh Rh Rh Rh Rh Rh Rh Rh Rh Rh Rh Rh Rh Rh Rh Rh Rh Rh Rh Rh Rh Rh Rh Rh Rh Rh Rh Rh Rh Rh Rh Rh Rh Rh Rh Rh Rh Rh Rh Rh Rh Rh Rh Rh Rh Rh Rh Rh Rh Rh Rh Rh Rh Rh Rh Rh Rh Rh Rh Rh Rh Ti N Ti N Ti N Ti N Ti N Ti N Ti N Ti N Ti N Ti N Ti N Ti N Ti N Ti N Ti N Ti N Ti N Ti N Ti N Ti N Ti N Ti N Ti N Ti N Ti N Ti N Ti N Ti N Ti N Ti N Ti N Ti N Ti N H", "lowest_form_A": [[5.76, -7.29, 20.66], [4.38, -4.93, 20.77], [3.11, -2.59, 20.96], [1.81, -0.27, 21.0], [8.55, -7.26, 20.82], [7.18, -5.03, 20.66], [5.83, -2.7, 20.61], [4.49, -0.32, 20.63], [11.23, -7.2, 20.64], [9.87, -4.83, 20.61], [8.54, -2.48, 20.64], [7.21, -0.22, 20.82], [3.15, -7.24, 21.02], [12.56, -4.92, 21.0], [11.26, -2.58, 20.88], [9.95, -0.22, 20.7], [7.89, -3.77, 18.52], [9.98, -4.24, 18.52], [10.33, -2.04, 18.58], [1.68, -2.5, 18.47], [9.61, -6.38, 18.53], [11.68, -6.76, 18.55], [12.03, -4.56, 18.64], [3.41, -5.01, 18.53], [3.79, -2.94, 18.59], [5.83, -3.29, 18.49], [8.59, 0.44, 18.55], [10.68, 0.02, 18.56], [3.0, -7.14, 18.62], [5.12, -7.55, 18.54], [5.5, -5.48, 18.55], [7.53, -5.84, 18.49], [2.09, -0.39, 18.62], [4.13, -0.77, 18.51], [7.22, -7.97, 18.54], [6.56, 0.89, 18.38], [6.18, -1.16, 18.54], [8.28, -1.7, 18.51], [4.04, -0.12, 0.95], [5.39, -7.1, 0.96], [4.07, -4.76, 1.04], [2.74, -2.42, 1.12], [6.75, -0.09, 0.99], [8.09, -7.08, 0.96], [6.75, -4.78, 0.9], [5.39, -2.45, 0.94], [9.42, -0.11, 1.05], [10.75, -7.08, 1.02], [9.42, -4.73, 0.96], [8.1, -2.41, 0.97], [1.4, -0.09, 1.14], [2.74, -7.08, 1.15], [12.14, -4.76, 1.15], [10.78, -2.44, 1.1], [5.39, -0.89, 3.17], [6.74, -7.86, 3.17], [5.42, -5.54, 3.19], [4.08, -3.21, 3.24], [8.06, -0.88, 3.18], [9.41, -7.87, 3.17], [8.07, -5.54, 3.13], [6.74, -3.22, 3.14], [10.78, -0.88, 3.24], [12.11, -7.87, 3.23], [10.75, -5.54, 3.21], [9.4, -3.21, 3.19], [2.74, -0.88, 3.27], [4.09, -7.86, 3.28], [2.74, -5.53, 3.27], [1.39, -3.21, 3.26], [6.71, -1.66, 5.37], [8.06, -8.64, 5.4], [6.73, -6.32, 5.41], [5.4, -3.99, 5.44], [9.43, -1.67, 5.36], [10.76, -8.65, 5.36], [9.4, -6.32, 5.36], [8.06, -3.99, 5.35], [1.39, -1.64, 5.44], [2.72, -8.64, 5.4], [12.12, -6.31, 5.38], [10.78, -3.99, 5.36], [4.06, -1.66, 5.47], [5.41, -8.64, 5.48], [4.08, -6.31, 5.46], [2.74, -3.97, 5.46], [8.07, -2.42, 7.5], [6.72, -0.1, 7.54], [8.07, -7.09, 7.57], [6.73, -4.78, 7.6], [10.77, -2.45, 7.52], [9.42, -0.12, 7.51], [10.76, -7.09, 7.5], [9.42, -4.75, 7.49], [2.7, -2.43, 7.68], [1.35, -0.1, 7.62], [2.7, -7.09, 7.56], [12.11, -4.77, 7.54], [5.41, -2.46, 7.66], [4.07, -0.09, 7.74], [5.42, -7.08, 7.73], [4.08, -4.76, 7.71], [9.4, -3.23, 9.69], [8.09, -0.9, 9.68], [9.46, -7.86, 9.7], [8.13, -5.54, 9.73], [12.02, -3.26, 9.77], [10.71, -0.91, 9.76], [12.11, -7.88, 9.74], [10.76, -5.56, 9.71], [3.98, -3.23, 10.12], [2.59, -0.84, 10.08], [3.97, -7.88, 9.79], [2.62, -5.57, 9.75], [6.8, -3.25, 9.78], [5.5, -0.94, 10.05], [6.78, -7.88, 10.09], [5.37, -5.55, 10.09], [1.63, -2.47, 12.1], [3.76, -2.94, 12.22], [4.11, -0.78, 12.2], [6.19, -1.23, 12.17], [3.36, -5.05, 12.11], [5.47, -5.46, 12.21], [5.84, -3.34, 12.12], [7.93, -3.79, 12.3], [8.33, -1.73, 12.01], [10.36, -2.08, 12.31], [5.07, -7.55, 12.12], [7.17, -7.98, 12.19], [7.57, -5.89, 12.1], [9.63, -6.31, 12.31], [10.0, -4.23, 11.96], [12.06, -4.61, 12.34], [9.31, -8.46, 12.08], [8.65, 0.47, 12.29], [11.7, -6.68, 12.0], [3.01, -7.12, 12.32], [10.69, 0.14, 12.07], [2.06, -0.39, 12.18], [3.75, -2.93, 14.3], [5.83, -3.34, 14.27], [6.21, -1.23, 14.29], [8.28, -1.65, 14.27], [5.46, -5.45, 14.32], [7.54, -5.88, 14.27], [7.92, -3.77, 14.3], [9.99, -4.19, 14.32], [10.34, -2.07, 14.3], [1.68, -2.49, 14.28], [7.17, -7.98, 14.3], [6.57, 0.89, 14.25], [9.64, -6.31, 14.29], [11.7, -6.73, 14.31], [12.05, -4.59, 14.31], [3.38, -5.03, 14.29], [8.66, 0.46, 14.29], [10.72, 0.05, 14.29], [3.01, -7.14, 14.34], [5.1, -7.57, 14.28], [2.03, -0.38, 14.32], [4.12, -0.8, 14.27], [5.83, -3.31, 16.39], [7.91, -3.76, 16.44], [8.28, -1.67, 16.41], [10.35, -2.08, 16.46], [7.54, -5.86, 16.39], [9.62, -6.3, 16.44], [9.99, -4.2, 16.45], [12.06, -4.62, 16.48], [1.68, -2.49, 16.44], [3.76, -2.91, 16.44], [6.57, 0.88, 16.36], [8.64, 0.46, 16.44], [11.7, -6.73, 16.45], [3.02, -7.15, 16.48], [3.39, -5.03, 16.44], [5.46, -5.45, 16.43], [10.72, 0.04, 16.43], [2.04, -0.37, 16.45], [5.09, -7.57, 16.41], [7.17, -7.98, 16.42], [4.12, -0.78, 16.38], [6.2, -1.22, 16.42], [3.94, -1.53, 8.95]], "top_of_the_easiest_route_A": [[5.76, -7.29, 20.66], [4.38, -4.93, 20.77], [3.11, -2.59, 20.96], [1.81, -0.27, 21.0], [8.55, -7.26, 20.82], [7.18, -5.03, 20.66], [5.83, -2.7, 20.61], [4.49, -0.32, 20.63], [11.23, -7.2, 20.64], [9.87, -4.83, 20.61], [8.54, -2.48, 20.64], [7.21, -0.22, 20.82], [3.15, -7.24, 21.02], [12.56, -4.92, 21.0], [11.26, -2.58, 20.88], [9.95, -0.22, 20.7], [7.89, -3.77, 18.52], [9.98, -4.24, 18.52], [10.33, -2.04, 18.58], [1.68, -2.5, 18.47], [9.61, -6.38, 18.53], [11.68, -6.76, 18.55], [12.03, -4.56, 18.64], [3.41, -5.01, 18.53], [3.79, -2.94, 18.59], [5.83, -3.29, 18.49], [8.59, 0.44, 18.55], [10.68, 0.02, 18.56], [3.0, -7.14, 18.62], [5.12, -7.55, 18.54], [5.5, -5.48, 18.55], [7.53, -5.84, 18.49], [2.09, -0.39, 18.62], [4.13, -0.77, 18.51], [7.22, -7.97, 18.54], [6.56, 0.89, 18.38], [6.18, -1.16, 18.54], [8.28, -1.7, 18.51], [4.04, -0.13, 0.95], [5.4, -7.1, 0.95], [4.08, -4.76, 1.04], [2.75, -2.42, 1.11], [6.76, -0.09, 0.98], [8.1, -7.08, 0.96], [6.76, -4.78, 0.9], [5.4, -2.46, 0.94], [9.43, -0.11, 1.05], [10.76, -7.08, 1.02], [9.43, -4.73, 0.96], [8.1, -2.41, 0.97], [1.41, -0.09, 1.14], [2.75, -7.09, 1.15], [12.14, -4.76, 1.15], [10.79, -2.44, 1.1], [5.4, -0.89, 3.17], [6.76, -7.86, 3.17], [5.43, -5.54, 3.18], [4.1, -3.21, 3.23], [8.07, -0.89, 3.18], [9.42, -7.87, 3.16], [8.09, -5.54, 3.13], [6.75, -3.22, 3.14], [10.79, -0.89, 3.24], [12.12, -7.87, 3.23], [10.76, -5.54, 3.2], [9.41, -3.21, 3.19], [2.75, -0.88, 3.27], [4.1, -7.86, 3.27], [2.76, -5.53, 3.27], [1.4, -3.21, 3.26], [6.72, -1.66, 5.37], [8.08, -8.65, 5.38], [6.74, -6.32, 5.4], [5.41, -3.99, 5.44], [9.44, -1.67, 5.36], [10.77, -8.65, 5.36], [9.43, -6.32, 5.34], [8.07, -3.99, 5.35], [1.4, -1.65, 5.44], [2.74, -8.64, 5.4], [12.14, -6.32, 5.37], [10.79, -3.99, 5.36], [4.08, -1.67, 5.48], [5.43, -8.64, 5.47], [4.1, -6.31, 5.46], [2.75, -3.98, 5.45], [8.08, -2.43, 7.5], [6.74, -0.12, 7.54], [8.12, -7.05, 7.52], [6.74, -4.77, 7.6], [10.78, -2.45, 7.52], [9.44, -0.13, 7.51], [10.79, -7.1, 7.49], [9.44, -4.75, 7.49], [2.72, -2.44, 7.7], [1.37, -0.11, 7.62], [2.72, -7.1, 7.56], [12.13, -4.78, 7.53], [5.41, -2.46, 7.69], [4.05, -0.18, 7.72], [5.43, -7.08, 7.72], [4.09, -4.76, 7.71], [9.42, -3.23, 9.69], [8.1, -0.9, 9.69], [9.49, -7.86, 9.71], [8.15, -5.54, 9.74], [12.04, -3.26, 9.76], [10.73, -0.91, 9.76], [12.13, -7.88, 9.73], [10.78, -5.56, 9.7], [4.0, -3.21, 10.1], [2.61, -0.87, 10.05], [3.99, -7.88, 9.79], [2.64, -5.58, 9.76], [6.8, -3.25, 9.78], [5.5, -0.95, 10.04], [6.79, -7.89, 10.2], [5.38, -5.56, 10.1], [1.62, -2.46, 12.1], [3.75, -2.94, 12.2], [4.09, -0.78, 12.18], [6.18, -1.22, 12.17], [3.35, -5.04, 12.1], [5.46, -5.45, 12.22], [5.83, -3.34, 12.12], [7.92, -3.79, 12.3], [8.32, -1.73, 12.02], [10.35, -2.08, 12.3], [5.04, -7.55, 12.16], [7.16, -7.98, 12.25], [7.56, -5.88, 12.11], [9.62, -6.31, 12.31], [9.99, -4.23, 11.96], [12.05, -4.61, 12.34], [9.3, -8.47, 12.08], [8.64, 0.47, 12.29], [11.7, -6.68, 12.0], [3.0, -7.12, 12.33], [10.68, 0.14, 12.07], [2.04, -0.39, 12.19], [3.74, -2.93, 14.31], [5.82, -3.34, 14.27], [6.2, -1.23, 14.29], [8.27, -1.65, 14.27], [5.45, -5.45, 14.32], [7.54, -5.88, 14.28], [7.92, -3.76, 14.3], [9.98, -4.19, 14.32], [10.34, -2.07, 14.3], [1.67, -2.49, 14.28], [7.16, -7.98, 14.3], [6.56, 0.89, 14.25], [9.64, -6.31, 14.29], [11.69, -6.72, 14.32], [12.05, -4.59, 14.31], [3.38, -5.03, 14.29], [8.65, 0.46, 14.29], [10.71, 0.05, 14.29], [3.0, -7.13, 14.34], [5.08, -7.57, 14.29], [2.02, -0.39, 14.32], [4.11, -0.8, 14.27], [5.82, -3.31, 16.39], [7.91, -3.76, 16.44], [8.28, -1.67, 16.41], [10.35, -2.08, 16.46], [7.54, -5.86, 16.39], [9.62, -6.3, 16.44], [9.99, -4.2, 16.45], [12.06, -4.62, 16.48], [1.67, -2.49, 16.44], [3.75, -2.91, 16.44], [6.57, 0.88, 16.36], [8.64, 0.46, 16.44], [11.7, -6.73, 16.45], [3.02, -7.15, 16.49], [3.38, -5.03, 16.44], [5.46, -5.45, 16.44], [10.71, 0.04, 16.44], [2.04, -0.37, 16.46], [5.09, -7.58, 16.42], [7.17, -7.98, 16.42], [4.11, -0.79, 16.38], [6.2, -1.22, 16.42], [7.35, -8.15, 8.6]]}, "run_times": ["search for forms and paths on the learned potential PET-MAD, 14 runs (108 to 185 atoms): 2 to 429 s each on 8 vCPUs (AMD EPYC, Intel Xeon).", "search for forms and paths on the learned potential PET-MAD (185 atoms): 5,804 s on 16 vCPUs (AMD EPYC).", "r²SCAN relaxations of forms, paths and saddles in the DFT code, 25 runs (184 to 185 atoms): 288 to 1,322 s each on 16 vCPUs (AMD EPYC, AMD EPYC 9755, Intel Xeon, Intel Xeon 6975P-C, Intel Xeon Platinum 8259CL).", "r²SCAN single point, with a search for lower electronic states, in the DFT code, 17 runs (108 to 185 atoms): 38 to 61 s each on one H100.", "PBEsol stresses of the perfect crystal, for its lattice, in the DFT code (1 atoms): 6 s on 16 vCPUs (AMD EPYC).", "PBEsol single point, with a search for lower electronic states, in the DFT code, 9 runs (108 to 185 atoms): 21 to 45 s each on one H100.", "RPBE stresses of the perfect crystal, for its lattice, in the DFT code (1 atoms): 5 s on 16 vCPUs (AMD EPYC).", "RPBE single point, with a search for lower electronic states, in the DFT code, 9 runs (108 to 185 atoms): 22 to 39 s each on one H100.", "r²SCAN single point, with a search for lower electronic states, in the DFT code (184 atoms): 64 s on one H200.", "PBEsol single point, with a search for lower electronic states, in the DFT code, 2 runs (108 to 184 atoms): 21 to 29 s each on one H200.", "RPBE single point, with a search for lower electronic states, in the DFT code, 2 runs (108 to 184 atoms): 22 to 34 s each on one H200.", "r²SCAN relaxations of forms, paths and saddles in the DFT code, 4 runs (108 to 109 atoms): 392 to 655 s each on 8 vCPUs (Intel Xeon).", "r²SCAN single point, with a search for lower electronic states, in the DFT code, 4 runs (108 to 109 atoms): 302 to 1,142 s each on 16 vCPUs (AMD EPYC 9R45, Intel Xeon)."]}